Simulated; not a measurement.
{"formula": "ZrMn2Pt9", "space_group": "P4/mmm", "property": "magnetocrystalline anisotropy and orbital moments", "method": {"name": "r²SCAN with spin–orbit coupling, in the projected form, by second variation, summed by tetrahedra", "program": "dft", "known_error": "On 20 ferromagnetic metals in our tests, given their measured structures and orders, it had the measured easy direction for 16 and the anisotropy constant within a factor of two for 10, but another order can reverse its sign. r²SCAN has no unique form for spins that can tilt. On 60 random magnets with small cells, in the DFT code but with smearing, older PAW data and coarser k-meshes, the spin–orbit part in its multicollinear form, which we trust less, differed from the projected form's by a median of 21%, and had the other sign for 6. In the projected form, second variation came within 10% of self-consistent runs for 56 of the 58 of those that had both."}, "notes": ["With so heavy an element, second variation can be a third off a self-consistent result.", "The anisotropy is for 0 K, and includes the dipolar energy. We haven't tested the orbital moments against measurements.", "An element's sites are numbered as they come in the structure.", "The remaining notes are on the crystal's structure and ground state.", "r²SCAN can give a metal moments that are too large, or that the real one lacks, and can choose the wrong order."], "caution": "Some of these results are doubtful; see the notes after them.", "structure": {"cell": {"a": 3.954, "c": 11.832}, "sites": [["Zr", "1a", 0, 0, 0], ["Mn", "2g", 0, 0, 0.339], ["Pt", "1c", 0.5, 0.5, 0], ["Pt", "2e", 0, 0.5, 0.5], ["Pt", "2h", 0.5, 0.5, 0.3354], ["Pt", "4i", 0, 0.5, 0.171]], "relaxed_in": "r²SCAN", "starting_structure": "a guess, made by putting other elements into another crystal's structure, and relaxing or resizing it with learned potentials"}, "values": {"anisotropy_constant_MJ_per_m3": 0.048, "anisotropy_energy_meV_per_magnetic_atom": 0.028, "easy_axis": "c", "direction_is_clear_of_the_k_point_error": false, "spin_magnetisation_T": 0.6, "orbital_moments_μB": {"spins along c": {"Zr": 0.008, "Mn": 0.023, "Pt1": 0.012, "Pt2": 0.018, "Pt3": 0.024, "Pt4": 0.013}, "spins along a": {"Zr": 0.01, "Mn": 0.023, "Pt1": 0.01, "Pt2": 0.022, "Pt3": 0.01, "Pt4": 0.013}}}, "ground_state": {"method": "r²SCAN", "program": "dft", "energy_above_hull_meV_per_atom": 8, "magnetic_order": "ferromagnetic"}, "notes_on_the_results": {"notes": ["Spin–orbit coupling is added to the collinear state by second variation. In r²SCAN the spin moments within atomic spheres are Zr −0.03, Mn 4.12, Pt1 0.04, Pt2 0.25, Pt3 0.20, Pt4 0.12 μB.", "The easy axis comes out as c. Spins at right angles to it, along a, cost 0.028 meV per magnetic atom more, so K = 0.048 MJ/m³, to within about 0.283 from the k-points and how they are summed. K is too near its error, so which direction is easier isn't settled.", "In meV per magnetic atom, the energy along a less that along c is made of −0.260 from spin–orbit coupling in second variation with smearing, +0.327 from removing the smearing and −0.039 from the dipolar fields between the atoms (without a sample's shape). Half the change in each element's spin–orbit energy is Zr +0.029, Mn +0.112, Pt −0.473. That splits what two elements cause together equally between them, and would add up to the first part if second order were exact. The shares leave out what removing the smearing adds, so they are at best a rough guide to which element causes the anisotropy.", "Orbital moments are means over a site's atoms, projected on orthogonalised (Löwdin) atomic orbitals, in second variation, and positive where parallel to the atom's spin.", "The anisotropy field 2|K|/M would be 0.203 T and the hardness 0.41, but no field, magnetic hardness or energy product is given as a value, since K's sign isn't settled.", "The dipolar part is summed over the spin density of the run without spin–orbit coupling. It leaves out each atom's field on itself, taking an atom to be all the points that lie nearest to it.", "In its projected form, r²SCAN sees the spin density only along the direction that is being tested, so a tilt of the spins away from that direction has no exchange field.", "The finest k-mesh has 5,400 points. The directions' energies are summed on it by tetrahedra, which have no smearing but converge more slowly with the k-mesh. The density, the spin and orbital moments and the elements' shares have a Gaussian smearing of 0.1 eV. The PAW data and the cutoff, of 627 eV, are the defaults of the DFT code."]}, "run_times": {"this_property": ["r²SCAN single point (12 atoms, 200 k-points, spin-polarised): 75 s on 4 vCPUs (Intel Xeon).", "NumPy and SciPy, dipolar sum over the spin density: 14 s on 4 vCPUs (Intel Xeon).", "r²SCAN single point with force-theorem magnetic anisotropy, continued from the converged state, 2 runs (12 atoms, 200 k-points, spin-polarised): 11 min (1,600-point k-mesh for the non-self-consistent bands) and 24 min (5,400-point k-mesh for the non-self-consistent bands) on 4 vCPUs (Intel Xeon).", "Together these used 2.4 vCPU-hours."]}}